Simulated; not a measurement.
{"formula": "Ni5AlTe2", "space_group": "I4/mmm", "property": "plasma frequency and Fermi velocity", "method": {"name": "r²SCAN+rVV10", "program": "The DFT code and BoltzTraP2 26.3.1", "known_error": "In our tests on 28 metals, its plasma frequencies missed the measured ones by 13% in the median and were mostly too high, most of all in the magnets Fe and FeSn, at 1.7 and 2.6 times the measured."}, "notes": ["BoltzTraP2 interpolated the bands from 456 irreducible k-points. The sums over the Fermi surface are at 300 K, without spin–orbit coupling. The plasma frequency is Drude's, unscreened. All electrons are taken to have one mean free path λ, which isn't calculated. Correlations that make electrons heavier are left out.", "These are the figures of the magnetic order that is given, and can change much with that order."], "caution": "The crystal's structure or ground state is in some doubt; see the notes after the results.", "values": {"plasma_frequency_eV": 3.02, "rms_fermi_velocity_1e5_m_per_s": 3.99, "resistivity_times_mean_free_path_1e-16_ohm_m2": 22.9, "lowest_plasma_frequency_eV": 1.5, "highest_plasma_frequency_eV": 3.54, "resistivity_times_mean_free_path_along_best_axis_1e-16_ohm_m2": 16.4, "resistivity_times_mean_free_path_along_worst_axis_1e-16_ohm_m2": 110}, "structure": {"cell": {"a": 3.625, "c": 19.541}, "sites": [["Ni", "2a", 0, 0, 0], ["Ni", "8g", 0, 0.5, 0.0859], ["Al", "2b", 0, 0, 0.5], ["Te", "4e", 0, 0, 0.1725]], "relaxed_in": "r²SCAN+rVV10", "starting_structure": "a guess, made by putting other elements into another crystal's structure, and relaxing or resizing it with learned potentials"}, "ground_state": {"method": "r²SCAN+rVV10", "program": "dft", "energy_above_hull_meV_per_atom": 0, "magnetic_order": "antiferromagnetic", "kind_of_order_is_decided_in_this_method": false}, "notes_on_the_results": {"notes": ["The plasma frequency is 3.54 eV in the ab plane and 1.50 along c, with a root mean square of 3.02. On their own k-mesh, these sums have 0.35 states per eV and atom at the Fermi level.", "The resistivity times λ is 16.4 × 10⁻¹⁶ Ω m² in the ab plane and 110 along c, with a harmonic mean of 22.9.", "The remaining notes are on the crystal's structure and ground state.", "The magnetic order is undecided, since the lowest states are too close to rank with confidence. Only some starts reach its moments, and DFT often gives such a metal moments that the real one lacks, so this one's may not be real."]}, "run_times": {"this_property": ["r²SCAN+rVV10 single point with band energies, 5 runs (8 atoms, 675 k-points, spin-polarised): from 25 s (bands at 157 k-points) to 61 s (bands at 456 k-points) on 16 vCPUs (AMD EPYC), summing to 3.1 min.", "BoltzTraP2, band interpolation and Boltzmann transport, 3 runs (8 atoms): from 7 s (16 bands, 456 irreducible k-points) to 9 s (16 bands, 157 irreducible k-points) on 4 vCPUs (AMD EPYC), summing to 24 s.", "Together these used 51 vCPU-minutes."]}}